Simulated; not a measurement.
{"reaction": "Cu(iPr-amd) + HI → CuI + HiPr-amd", "what": "Protolysis in the gas: the I of HI takes the place of iPr-amd on Cu, and that leaves with its H.", "abbreviations": {"HiPr-amd": "N,N'-diisopropylacetamidine, C8H18N2", "iPr-amd": "N,N'-diisopropylacetamidinate, C8H17N2"}, "about": "One reaction of two uncharged molecules in the gas. The first is a precursor for atomic layer or chemical vapour deposition, a fragment of one or the product of its earlier exchanges, and the other a co-reactant, etchant, by-product or radical that it may meet. Such reactions run where doses overlap, and are only analogues of those on a surface. The reaction was listed by rule, so the same pair may react faster in another way, and its molecules may never have been made. Each is taken as a monomer, though some, such as BH3 and many of Al's, dimerise. Formulas show which atoms are joined, and no multiple bonds.", "method": {"program": "PySCF 2.15.1, in Gaussian basis sets with density fitting. Elements beyond Kr have scalar-relativistic core potentials, and lighter ones no relativity.", "search": "The learned potential OrbMol-v2 searched each molecule's shapes, conformers and spins. It sought the path from random guesses with the bonds half made, and by drawing the free molecules together, and followed each saddle down on both sides. Isomers of one complex are taken to interconvert freely.", "structures": "The lowest few forms of each molecule and the lowest path's saddles were relaxed in ωB97X-D3(BJ), in def2-TZVP with def2-SVP on C and H. So were that path's intermediates, and the reactants' complex and the deepest one where the potential binds them by over 34 kJ/mol, in one whole spin. That functional also gave the harmonic vibrations (by finite differences), the dipoles, the Mayer bond orders and the Hirshfeld charges, whose free atoms are spherical, spin-restricted Hartree–Fock ones.", "energies": "Single points on those structures in def2-TZVPD, with no counterpoise correction. ωB97M-V is the main method, and each molecule has the spin that is lowest in it. Open shells are unrestricted, and so is a singlet saddle, pair's complex or molecule with a partly filled d shell, where ωB97X-D3(BJ) finds that lower. Those states were tested for stability only in that functional, from which the others start. The d⁰ molecules of Cr, Ru and Os were tested too, unless a doubt says otherwise, but are taken as open shells only where all four functionals prefer that by 8 kJ/mol or more, since exact exchange favours it. Other singlet molecules are restricted and untested. r²SCAN has no exact exchange, and usually puts barriers too low. Spin–orbit coupling is left out, but for the levels of free O, OH and halogen atoms, which are from separate first-order PBE0 runs in our DFT code.", "thermal_terms": "Ideal gases at 1 bar, of rigid rotors with unscaled harmonic vibrations, each in one conformer. The entropy of modes under about 100 cm⁻¹ is damped by Grimme's formula. All the methods share these terms.", "rates": "Transition-state theory from the free reactants over each saddle, with Eckart's tunnelling. That is in series with their meeting, as hard spheres 5 Å across, and with the products' parting, by detailed balance with such a meeting (or for a single product, with its falling apart at kT/h). They're forward rates, in the limit of high pressure, with any complex in a steady state. An error of 10 kJ/mol changes one eightfold at 300 °C. The shared entropies' error can be tenfold too, and isn't in the spread."}, "known_errors": ["Against measurements on small molecules, ωB97M-V missed three of our five marks. Its reaction enthalpies are off by 7 kJ/mol on average (8%) in 27 cases with no transition metal, which passed, and by 20 (24%) in 14 with one, which missed. Its 16 rates of abstraction are off threefold on average, which passed. Its 12 other rates are off twentyfold, and their changes between like cases by 106%, which missed. The worst are its only two of transition metals: Ti(NMe2)4 with NH3 is ten million times too slow, for no known reason, and Fe(CO)4 with H2, which changes spin, 20,000 times too fast. Its 20 activation energies are off by 7 kJ/mol (42%), which missed. In that order CCSD(T), which lacks that Ti case, is off by 6%, 16%, elevenfold, eightfold and 21%. Four more cases have no calculated rate. Nearly all the rates are of silanes and germanes, and none is of Mo, W, Ru, Rh or Ir, nor of an exchange between centres, a silylation, an addition to an oxo or a transfer of O.", "In 47 random cases with a rate, most of them small, a separate search from other random starts gave one over ten times higher in 1 (2%), by 300,000 times, and over ten times lower in 2.", "DFT refines only the potential's lowest saddle for a stage, unless that fails. "], "molecules": {"Cu(iPr-amd)": {"spin": "singlet", "reacting_bonds": ["Cu–N 2.02 Å, order 0.49; summed over that group's 2 donor atoms, 0.97"], "charges_e": ["Cu +0.36"], "dipole_D": 0.46, "symmetry_number": 2}, "HI": {"spin": "singlet", "reacting_bonds": ["H–I 1.61 Å, order 0.99"], "dipole_D": 0.51, "symmetry_number": 1}, "CuI": {"spin": "singlet", "reacting_bonds": ["Cu–I 2.37 Å, order 1.04"], "charges_e": ["Cu +0.36"], "dipole_D": 5.15, "symmetry_number": 1}, "HiPr-amd": {"spin": "singlet", "reacting_bonds": ["H–N 1.01 Å, order 0.98"], "dipole_D": 2.27, "symmetry_number": 1}}, "reaction_enthalpy_at_298_K_kJ_mol": {"ωB97M-V": -112.7, "PW6B95-D3(BJ)": -114.7, "PBE0-D3(BJ)": -116.2, "r²SCAN-D4": -101.6, "range": "14.6 kJ/mol, 13% of their mean size", "signs": "agree"}, "of_which_zero_point_kJ_mol": 18.1, "reaction_entropy_at_298_K_J_mol_K": 20.0, "ωB97M-V_reaction_free_energy_at_1_bar_kJ_mol": {"100 °C": -120.5, "200 °C": -122.8, "300 °C": -125.0, "400 °C": -127.2}, "paths": [{"whole_spin": "singlet", "tries": 88, "path": "The lowest found. A lower one may exist.", "stages": [{"no_barrier": "On the potential the free reactants can fall together into the products' complex with no barrier. ωB97X-D3(BJ) single points at 26 places on that approach, from +4 to -347 kJ/mol over those molecules in their lowest spins, show none over 4 kJ/mol, though one between two of them wouldn't show, and that functional and basis tend to bind more than ωB97M-V does."}], "lowest_complexes_found": [{"what": "the products' complex", "enthalpy_over_the_free_reactants_at_298_K_kJ_mol": {"ωB97M-V": -302.2, "PW6B95-D3(BJ)": -304.0, "PBE0-D3(BJ)": -313.2, "r²SCAN-D4": -321.4, "range": "19.2 kJ/mol, 6% of their mean size", "signs": "agree"}, "entropy_at_298_K_J_mol_K": -145.5, "parting": ["Cu–N 1.94 Å, order 0.56", "H–I 6.20 Å, order 0.00"], "forming": ["Cu–I 2.39 Å, order 0.99", "H–N 1.01 Å, order 0.98"], "charge_on_the_first_reactants_atoms_e": 0.33}, {"what": "the reactants' complex", "enthalpy_over_the_free_reactants_at_298_K_kJ_mol": {"ωB97M-V": -86.0, "PW6B95-D3(BJ)": -96.5, "PBE0-D3(BJ)": -110.2, "r²SCAN-D4": -152.3, "range": "66.3 kJ/mol, 60% of their mean size", "signs": "agree"}, "entropy_at_298_K_J_mol_K": -141.0, "parting": ["Cu–N 1.96 Å, order 0.59; summed over that group's 2 donor atoms, 1.09", "H–I 1.88 Å, order 0.37"], "forming": ["Cu–I 2.45 Å, order 0.80", "H–N 2.88 Å, order 0.00"], "other_bonds_between_the_two": ["Cu–H 1.51 Å, order 0.49"], "charge_on_the_first_reactants_atoms_e": 0.1}]}], "rates": {"no_saddle": "The methods enter only by the reaction's free energy, so their agreement says nothing of the rate's error.", "°C": [100, 200, 300, 400], "log10_rate_constant_cm3_per_molecule_and_s": {"hard spheres": [-9.6, -9.6, -9.5, -9.5]}, "ωB97M-V_log10_chance_per_collision": [0.0, 0.0, 0.0, 0.0], "ωB97M-V_limited_at_300_°C_by": "the reactants' meeting, so this is only a ceiling, and the need to line up can make the real rate far lower"}, "doubts": ["Some of these results are doubtful; see the notes after them."], "notes_on_the_results": {"doubts": ["At 100 °C and 1 bar a complex's free energy in ωB97M-V is 127 kJ/mol under both the free reactants' and the products'. So once collisions have cooled it the pair can be held there, and the products may come far more slowly than this rate, which counts only free reactants."]}, "run_times": ["search over shapes, conformers and spins, with the learned potential OrbMol-v2, 2 runs (28 atoms): 116 to 158 s each on 16 vCPUs (AMD EPYC).", "ωB97X-D3(BJ) relaxations and vibrations, and single points in four functionals, in PySCF, 2 runs (2 to 28 atoms): 67 to 2,602 s each on 16 vCPUs (AMD EPYC).", "search over shapes, conformers and spins, with the learned potential OrbMol-v2, 2 runs (2 atoms): 7 to 12 s each on 4 vCPUs (AMD EPYC, Intel Xeon).", "ωB97X-D3(BJ) relaxations and vibrations, and single points in four functionals, in PySCF (2 atoms): 11 s on 4 vCPUs (AMD EPYC).", "ωB97X-D3(BJ) relaxations and vibrations, and single points in four functionals, in PySCF (28 atoms): 2,157 s on 8 vCPUs (AMD EPYC).", "search for a reaction's path, with the learned potential OrbMol-v2 (30 atoms): 1,257 s on 16 vCPUs (AMD EPYC).", "ωB97X-D3(BJ) single points along a path, in PySCF (30 atoms): 1,301 s on 16 vCPUs (AMD EPYC).", "ωB97X-D3(BJ) relaxation of a complex, its vibrations, and single points in four functionals, in PySCF, 2 runs (30 atoms): 4,503 to 4,767 s each on 16 vCPUs (AMD EPYC, Intel Xeon)."]}